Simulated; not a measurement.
{"material": "I4/mmm SrO₂(001) on P6₃mc GaN(10-10)", "family": "junctions of semiconductors and insulators", "design": {"substrate": "GaN", "film": "SrO2", "fit": 1}, "method": "One abrupt interface between two stoichiometric slabs in vacuum, at 0 K, with the film strained to the substrate. Indices are on the axes of each space group's standard setting. Each crystal was relaxed beforehand in r²SCAN+rVV10 in VASP. The learned potential PET-MAD ranked its faces and endings, and with D3 chose the arrangement, and but for magnetic metals and some other magnets set the film's thinning and inner displacements and each slab's far face, which DFT holds as they are. r²SCAN+rVV10 in our DFT code (PAW, 480 eV, dipole correction) relaxed up to 6 Å on each side of the interface, and the same atoms of each slab alone, for up to three pairs of endings. The values are those of the pair with the highest work of separation less the cost of its two cuts, which is the potential's less what the bare slabs gain in DFT. Band edges are those of the unstrained bulk crystals in HSE06, plus any spin–orbit shift from r²SCAN in VASP, lined up by the atoms' potentials in each slab's middle, and followed to the interface along any field there.", "check_against_measurements": {"summary": "The valence offsets were compared with published measurements on 103 pairs, whatever face was measured, and the conduction offsets on 40, many of them derived from measured gaps. They were 0.91 and 0.93 eV off (root mean square). Half of the valence offsets were within 0.38 eV, but 19 missed by over 1 eV, and the worst by 3.9 eV. Sorted afterwards, those with a face that is said to be made neutral by a partly filled plane, or with a warning of a field, did no better than predicting no change, and those with a gap of over 6 eV were about 1.2 eV off. The work and the dipole are unchecked. About a fifth of the library was added after this comparison: most of its magnets, ordered alloys and semimetals, every crystal of over 24 atoms, and those with Pr, Nd or a noble gas.", "properties": {"valence offset": {"bar": "missed, with a mean error in a change of 0.92 eV, against a bar of 0.35 and 1.76 for predicting no change", "least_change_taken_as_resolved": "0.95 eV"}, "conduction offset": {"bar": "missed, with a mean error in a change of 0.70 eV, against a bar of 0.35 and 1.42 for predicting no change", "least_change_taken_as_resolved": "0.95 eV"}}}, "known_limit": "Our DFT code often warns that a k-mesh, which is shifted off Γ, lacks the crystal's symmetry. For 107 bulk crystals with that warning, the HSE06 gaps were within 0.1 eV of VASP's. Its effect on the slabs is untested.", "warnings": ["Nothing tests how far the two crystals would react in time, or whether this interface could be grown. Other faces, endings or oxygen contents can give very different values."], "substrate": {"formula": "GaN", "space_group": "P6_3mc", "lattice_lengths_A": [3.182, 3.182, 5.183], "face": "(10-10)", "cells_in_the_ending": 1, "outer_planes_before_relaxing": "GaN, GaN at 0.9 Å, GaN at 2.8 Å", "on_the_relaxed_bare_face": "each element's outermost atom lies at a depth of 0.0 Å for N and 0.2 Å for Ga", "hse06_gap_eV": 3.2, "r2scan_rvv10_gap_without_spin_orbit_coupling_eV": 2.32, "spin_orbit_coupling_included": true, "bare_ionisation_energy_eV": 6.54, "bare_electron_affinity_eV": 3.34}, "film": {"formula": "SrO2", "space_group": "I4/mmm", "lattice_lengths_A": [3.532, 3.532, 6.64], "face": "(001)", "cells_in_the_ending": 1, "outer_planes_before_relaxing": "O, Sr at 0.7 Å, O at 1.5 Å", "on_the_relaxed_bare_face": "each element's outermost atom lies at a depth of 0.0 Å for O and 0.8 Å for Sr", "note": "The lattice lengths are the unstrained crystal's, and the bare levels the strained film's.", "hse06_gap_eV": 4.7, "r2scan_rvv10_gap_without_spin_orbit_coupling_eV": 3.46, "spin_orbit_coupling_included": true, "bare_ionisation_energy_eV": 5.94, "bare_electron_affinity_eV": 1.24}, "fit": "4 cells of SrO₂(001) on 3 of GaN(10-10), with [110] along [0001], in 49.5 Å² and 156 atoms; the film is strained by +3.8% and −4.4% in the plane and +0.7% along its normal", "values": {"valence_offset_eV": -0.66, "conduction_offset_eV": 0.84, "work_of_separation_J_per_m2": 0.73, "shortest_distance_across_A": 2.16, "interface_dipole_eV": -1.26, "alignment": "straddling (type I), with the lower conduction edge in GaN and the higher valence edge in GaN"}, "standard_errors": {}, "definitions": {"valence_offset_eV": "The film's valence edge less the substrate's.", "conduction_offset_eV": "The film's conduction edge less the substrate's.", "work_of_separation_J_per_m2": "The energy to part the interface into two relaxed slabs, with the film still strained.", "shortest_distance_across_A": "The shortest distance between an atom of the substrate and one of the film.", "interface_dipole_eV": "How far joining raises the film's levels against the substrate's, from where a common vacuum level puts them."}, "search": ["the learned potential PET-MAD, with D3's dispersion, relaxed 32 placings, and has a work of separation of 0.70 J/m² for this one", "GaN ends, before relaxing and in one cell of its face, in GaN, GaN at 0.9 Å, GaN at 2.8 Å", "SrO₂ ends, before relaxing and in one cell of its face, in O, Sr at 0.7 Å, O at 1.5 Å"], "other_endings": [], "bonding": "shortest distance across 2.16 Å (O–Ga, the film's atom first); contacts within 1.17 times their covalent radii and 0.7 Å of both atoms' shortest: O–Ga 4.0 per nm² at 2.16–2.18 Å, Sr–N 4.0 per nm² at 2.72 Å, Sr–Ga 2.0 per nm² at 3.52 Å", "structure": {"cell_A": [[0.0, 5.183, 0.0], [-9.547, 0.0, 0.0], [0.0, 0.0, 51.2]], "symbols": "Ga N Ga N Ga N Ga N Ga N Ga N Ga N Ga N Ga N Ga N Ga N Ga N Ga N Ga N Ga N Ga N Ga N Ga N Ga N Ga N Ga N Ga N Ga N Ga N Ga N Ga N Ga N Ga N Ga N Ga N Ga N Ga N Ga N Ga N Ga N Ga N Ga N Ga N Ga N Ga N Ga N Ga N O Sr O O Sr O O Sr O O Sr O O Sr O O Sr O O Sr O O Sr O O Sr O O Sr O O Sr O O Sr O O Sr O O Sr O O Sr O O Sr O O Sr O O Sr O O Sr O O Sr O O Sr O O Sr O O Sr O O Sr O", "substrate_atoms": 84, "positions_from_the_learned_potential_A": [[-3.18, 5.01, 6.95], [-3.18, 3.22, 6.69], [-4.77, 2.61, 7.49], [-4.77, 0.66, 7.57], [-4.77, 5.16, 9.47], [-4.77, 3.22, 9.41], [-6.36, 2.61, 10.32], [-6.37, 0.65, 10.33], [-3.18, 5.18, 12.17], [-3.18, 3.23, 12.17], [-4.77, 2.59, 13.09], [-4.77, 0.64, 13.09], [-4.77, 5.18, 14.92], [-4.77, 3.23, 14.92], [-6.36, 2.59, 15.84], [-6.36, 0.64, 15.84], [-3.18, 5.18, 17.68], [-3.18, 3.23, 17.68], [-4.77, 2.59, 18.6], [-4.77, 0.64, 18.6], [-4.75, 0.01, 20.45], [-4.74, 3.24, 20.44], [-6.34, 2.58, 21.28], [-6.35, 0.64, 21.3], [-3.18, 0.03, 23.35], [-3.18, 3.24, 23.35], [-4.83, 2.49, 24.04], [-4.82, 0.63, 24.12], [-0.0, 5.01, 6.95], [-9.55, 3.22, 6.69], [-1.59, 2.61, 7.49], [-1.59, 0.66, 7.57], [-1.59, 5.16, 9.47], [-1.59, 3.22, 9.41], [-3.18, 2.61, 10.32], [-3.18, 0.65, 10.33], [-0.0, 5.18, 12.17], [-0.0, 3.23, 12.17], [-1.59, 2.59, 13.09], [-1.59, 0.64, 13.09], [-1.59, 5.18, 14.92], [-1.59, 3.23, 14.92], [-3.18, 2.59, 15.84], [-3.18, 0.64, 15.84], [-0.0, 5.18, 17.68], [-0.0, 3.23, 17.68], [-1.59, 2.59, 18.6], [-1.59, 0.64, 18.6], [-1.62, 0.01, 20.45], [-1.62, 3.24, 20.44], [-3.18, 2.58, 21.41], [-3.18, 0.63, 21.41], [-0.02, 0.03, 23.17], [-0.02, 3.27, 23.14], [-1.53, 2.48, 24.03], [-1.54, 0.63, 24.12], [-6.37, 5.01, 6.95], [-6.36, 3.22, 6.69], [-7.95, 2.61, 7.49], [-7.96, 0.66, 7.57], [-7.96, 5.16, 9.47], [-7.96, 3.22, 9.41], [-9.55, 2.61, 10.32], [-0.0, 0.65, 10.33], [-6.36, 5.18, 12.17], [-6.36, 3.23, 12.17], [-7.96, 2.59, 13.09], [-7.96, 0.64, 13.09], [-7.96, 5.18, 14.92], [-7.96, 3.23, 14.92], [-9.55, 2.59, 15.84], [-9.55, 0.64, 15.84], [-6.36, 5.18, 17.68], [-6.36, 3.23, 17.68], [-7.96, 2.59, 18.6], [-7.96, 0.64, 18.6], [-7.95, 0.01, 20.43], [-7.95, 3.23, 20.43], [-0.02, 2.58, 21.28], [-0.01, 0.64, 21.3], [-6.35, 0.03, 23.18], [-6.34, 3.27, 23.15], [-7.96, 2.47, 23.69], [-7.96, 0.68, 23.89], [-3.15, 2.97, 44.51], [-3.15, 0.38, 43.72], [-3.15, 2.98, 43.0], [-3.16, 0.39, 41.15], [-3.15, 2.98, 40.4], [-3.15, 0.39, 39.66], [-3.15, 2.98, 37.81], [-3.15, 0.39, 37.06], [-3.15, 2.98, 36.31], [-3.15, 0.39, 34.47], [-3.15, 2.98, 33.72], [-3.15, 0.39, 32.97], [-3.15, 2.98, 31.13], [-3.15, 0.41, 30.37], [-3.16, 3.01, 29.63], [-3.15, 0.34, 27.89], [-3.15, 3.04, 27.17], [-3.15, 0.54, 26.41], [-7.93, 2.97, 44.51], [-7.93, 0.38, 43.72], [-7.93, 2.98, 43.0], [-7.93, 0.39, 41.15], [-7.93, 2.98, 40.4], [-7.93, 0.39, 39.66], [-7.93, 2.98, 37.81], [-7.93, 0.39, 37.06], [-7.93, 2.98, 36.31], [-7.93, 0.39, 34.47], [-7.93, 2.98, 33.72], [-7.93, 0.39, 32.97], [-7.93, 2.98, 31.13], [-7.93, 0.4, 30.35], [-7.93, 2.97, 29.63], [-7.92, 0.29, 27.89], [-7.93, 2.99, 27.16], [-7.93, 0.45, 26.38], [-5.54, 0.38, 44.51], [-5.54, 2.98, 43.72], [-5.54, 0.39, 43.0], [-5.54, 2.98, 41.15], [-5.54, 0.39, 40.4], [-5.54, 2.98, 39.66], [-5.54, 0.39, 37.81], [-5.54, 2.98, 37.06], [-5.54, 0.39, 36.31], [-5.54, 2.98, 34.47], [-5.54, 0.39, 33.72], [-5.54, 2.98, 32.97], [-5.54, 0.39, 31.13], [-5.54, 2.99, 30.46], [-5.54, 0.41, 29.62], [-5.51, 2.83, 27.41], [-5.53, 0.35, 26.78], [-5.62, 3.14, 25.92], [-0.77, 0.38, 44.51], [-0.77, 2.98, 43.72], [-0.77, 0.39, 43.0], [-0.77, 2.98, 41.15], [-0.77, 0.39, 40.4], [-0.77, 2.98, 39.66], [-0.77, 0.39, 37.81], [-0.77, 2.98, 37.06], [-0.77, 0.39, 36.31], [-0.77, 2.98, 34.47], [-0.77, 0.39, 33.72], [-0.77, 2.98, 32.97], [-0.77, 0.39, 31.13], [-0.76, 2.99, 30.45], [-0.77, 0.41, 29.62], [-0.8, 2.83, 27.42], [-0.77, 0.36, 26.76], [-0.7, 3.13, 25.93]], "relaxed_positions_A": [[-3.18, 5.01, 6.95], [-3.18, 3.22, 6.69], [-4.77, 2.61, 7.49], [-4.77, 0.66, 7.57], [-4.77, 5.16, 9.47], [-4.77, 3.22, 9.41], [-6.36, 2.61, 10.32], [-6.37, 0.65, 10.33], [-3.18, 5.18, 12.17], [-3.18, 3.23, 12.17], [-4.77, 2.59, 13.09], [-4.77, 0.64, 13.09], [-4.77, 5.18, 14.92], [-4.77, 3.23, 14.92], [-6.36, 2.59, 15.84], [-6.36, 0.64, 15.84], [-3.18, 5.18, 17.68], [-3.18, 3.23, 17.68], [-4.77, 2.59, 18.6], [-4.77, 0.64, 18.6], [-4.75, 0.01, 20.45], [-4.74, 3.23, 20.45], [-6.34, 2.58, 21.29], [-6.35, 0.64, 21.3], [-3.18, 0.02, 23.35], [-3.18, 3.23, 23.35], [-4.83, 2.48, 24.03], [-4.82, 0.63, 24.12], [-0.0, 5.01, 6.95], [-9.55, 3.22, 6.69], [-1.59, 2.61, 7.49], [-1.59, 0.66, 7.57], [-1.59, 5.16, 9.47], [-1.59, 3.22, 9.41], [-3.18, 2.61, 10.32], [-3.18, 0.65, 10.33], [0.0, 5.18, 12.17], [0.0, 3.23, 12.17], [-1.59, 2.59, 13.09], [-1.59, 0.64, 13.09], [-1.59, 5.18, 14.92], [-1.59, 3.23, 14.92], [-3.18, 2.59, 15.84], [-3.18, 0.64, 15.84], [0.0, 5.18, 17.68], [0.0, 3.23, 17.68], [-1.59, 2.59, 18.6], [-1.59, 0.64, 18.6], [-1.62, 0.01, 20.44], [-1.62, 3.23, 20.45], [-3.18, 2.57, 21.41], [-3.18, 0.63, 21.41], [-0.02, 0.02, 23.18], [-0.02, 3.26, 23.14], [-1.53, 2.48, 24.02], [-1.55, 0.63, 24.12], [-6.37, 5.01, 6.95], [-6.36, 3.22, 6.69], [-7.95, 2.61, 7.49], [-7.96, 0.66, 7.57], [-7.96, 5.16, 9.47], [-7.96, 3.22, 9.41], [-9.55, 2.61, 10.32], [-0.0, 0.65, 10.33], [-6.36, 5.18, 12.17], [-6.36, 3.23, 12.17], [-7.96, 2.59, 13.09], [-7.96, 0.64, 13.09], [-7.96, 5.18, 14.92], [-7.96, 3.23, 14.92], [-9.55, 2.59, 15.84], [-9.55, 0.64, 15.84], [-6.36, 5.18, 17.68], [-6.36, 3.23, 17.68], [-7.96, 2.59, 18.6], [-7.96, 0.64, 18.6], [-7.95, 0.01, 20.43], [-7.95, 3.24, 20.43], [-0.02, 2.58, 21.28], [-0.01, 0.64, 21.3], [-6.35, 0.02, 23.18], [-6.34, 3.26, 23.15], [-7.96, 2.47, 23.7], [-7.96, 0.68, 23.9], [-3.15, 2.98, 44.5], [-3.15, 0.39, 43.71], [-3.15, 2.99, 42.99], [-3.16, 0.4, 41.14], [-3.16, 2.99, 40.38], [-3.15, 0.4, 39.64], [-3.15, 2.99, 37.8], [-3.15, 0.4, 37.05], [-3.15, 2.99, 36.3], [-3.15, 0.4, 34.46], [-3.15, 2.99, 33.71], [-3.15, 0.4, 32.96], [-3.15, 2.99, 31.12], [-3.15, 0.42, 30.32], [-3.16, 3.01, 29.63], [-3.15, 0.31, 27.88], [-3.15, 3.05, 27.16], [-3.16, 0.57, 26.42], [-7.93, 2.98, 44.5], [-7.93, 0.39, 43.71], [-7.93, 2.99, 42.99], [-7.93, 0.4, 41.14], [-7.93, 2.99, 40.38], [-7.93, 0.4, 39.64], [-7.93, 2.99, 37.8], [-7.93, 0.4, 37.05], [-7.93, 2.99, 36.3], [-7.93, 0.4, 34.46], [-7.93, 2.99, 33.71], [-7.93, 0.4, 32.96], [-7.93, 2.99, 31.12], [-7.93, 0.41, 30.31], [-7.93, 2.97, 29.63], [-7.93, 0.27, 27.89], [-7.93, 2.99, 27.18], [-7.93, 0.5, 26.4], [-5.54, 0.39, 44.5], [-5.54, 2.98, 43.71], [-5.54, 0.4, 42.99], [-5.54, 2.99, 41.14], [-5.54, 0.4, 40.38], [-5.54, 2.99, 39.64], [-5.54, 0.4, 37.8], [-5.54, 2.99, 37.05], [-5.54, 0.4, 36.3], [-5.54, 2.99, 34.46], [-5.54, 0.4, 33.71], [-5.54, 2.99, 32.96], [-5.54, 0.4, 31.12], [-5.54, 3.0, 30.44], [-5.54, 0.43, 29.62], [-5.51, 2.8, 27.41], [-5.53, 0.35, 26.73], [-5.62, 3.12, 25.93], [-0.77, 0.39, 44.5], [-0.77, 2.98, 43.71], [-0.77, 0.4, 42.99], [-0.77, 2.99, 41.14], [-0.77, 0.4, 40.38], [-0.77, 2.99, 39.64], [-0.77, 0.4, 37.8], [-0.77, 2.99, 37.05], [-0.77, 0.4, 36.3], [-0.77, 2.99, 34.46], [-0.77, 0.4, 33.71], [-0.77, 2.99, 32.96], [-0.77, 0.4, 31.12], [-0.77, 3.0, 30.44], [-0.77, 0.43, 29.62], [-0.8, 2.81, 27.41], [-0.78, 0.35, 26.71], [-0.7, 3.11, 25.93]], "largest_force_eV_per_A": 0.023}, "run_times": ["structure search with the learned potential PET-MAD and D3 (156 atoms): 286 s on 16 vCPUs (AMD EPYC).", "r²SCAN+rVV10 potentials and edges of a bulk crystal in our DFT code, 2 runs (3 to 4 atoms): 6 to 7 s each on 16 vCPUs (Intel Xeon).", "HSE06 band edges of a bulk crystal in our DFT code, 2 runs (3 to 4 atoms): 8 to 9 s each on 16 vCPUs (Intel Xeon).", "r²SCAN+rVV10 relaxation of a slab in our DFT code, 3 runs (72 to 156 atoms): 99 to 658 s each on 16 vCPUs (Intel Xeon).", "r²SCAN+rVV10 single point of a slab in our DFT code, 3 runs (72 to 156 atoms): 40 to 138 s each on 16 vCPUs (Intel Xeon)."]}